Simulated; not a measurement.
{"property": "nucleation of a metal on a surface: a small cluster", "metal": "Rh", "atoms": 2, "substrate": "Si(100)-(2×1), with one F on each dimer atom", "series": ["Rh clusters on Si(100)-(2×1), with one F on each dimer atom, by the number of atoms", "Clusters of 2 atoms on Si(100)-(2×1), with one F on each dimer atom, by the metal", "Clusters of 2 Rh atoms, by the substrate"], "slab": "The slab was cut from the bulk crystal, with 7 atomic layers and an H-capped back. The lowest 2 layers and their H are held. Its cell has 80 atoms.", "method": "Plane-wave PAW DFT, with a dipole correction, a 2×2 k-mesh shifted off Γ and 0.03 eV of Gaussian smearing, from which the energies are extrapolated to none. r²SCAN+rVV10 (cutoff 570 eV) chose the structures. PBEsol (510 eV) and rev-vdW-DF2 (510 eV) relaxed those again wherever they give a value, with no wider search. All are on r²SCAN+rVV10's lattice. HSE06+D3(BJ) (510 eV) gives single points on r²SCAN+rVV10's structures. In the DFT code each final energy had a search for lower electronic states with collinear spins, which doesn't try every magnetic order. There is no spin–orbit, zero-point or thermal term, and no vibrations were calculated. The free atom is in each method's lowest state, which needn't be the real atom's.", "search": "The learned potentials PET-MAD-S v1.6.0 and PET-OMat-S v1.0.0 (with D3) and a third one relaxed 430 random, grown and altered starts, and any that split or came within 4.3 Å of its periodic image was dropped. r²SCAN+rVV10 at 450 eV on a 1×1 k-mesh shifted off Γ began to relax 8 of their low structures, and went on with 1, of which 1 had the full settings. A potential also chose some of the relaxations' steps, but every structure here ends on DFT's own forces (at most 0.06 eV/Å, or 0.08 in the other relaxed methods).", "definitions": "On the learned potentials most of this metal's clusters break bonds of this surface, so flat and heaped ones aren't compared. The energies are of the lowest structure that was met by relaxing clusters onto the surface, and include any reaction, so the binding against free atoms is only a lower bound. A positive binding is a gain.", "known_errors": "This method missed our own marks against measurements. In r²SCAN+rVV10, dimers' binding on metals had a median error of 47% (0.09 eV; always guessing the measured median gives 34%), too strong in 6 of 14, with the right sign in 10 of 11 changes over 0.1 eV. Lone atoms' binding, nearly all on metals, had a median error of 26% (0.53 eV; always guessing the measured median gives 15%), too strong in 21 of 26, with the right sign in 48 of 62 changes over 0.1 eV. Whether the flat cluster of six is the lower gave the observed wetting in 50 of 59 pairs, and wrongly said 'wets' in 9 and 'does not wet' in 0, while guessing that metals alone are wetted gets 50. No nitride, silica or passivated face was among these. A search of twice the effort from another seed, on 5 random pairs of this sort, ended over 0.1 eV lower for 3 of 10 structures and as much higher for 1 (by at most 0.6 eV, or 4% of that one's binding against free atoms).", "doubts": ["Some of these results are doubtful; see the notes after them."], "energies_eV": {"binding per atom, against lone adatoms": {"r²SCAN+rVV10": 0.16, "rev-vdW-DF2": 0.18, "HSE06+D3(BJ)": 0.27}, "energy per atom over the bulk metal": {"r²SCAN+rVV10": 0.65, "rev-vdW-DF2": 0.71}, "binding per atom, against free atoms": {"r²SCAN+rVV10": 5.14, "rev-vdW-DF2": 5.41, "HSE06+D3(BJ)": 4.73}}, "agreement_on_the_sign": {"binding per atom, against lone adatoms": "all 3 methods agree"}, "changes_of_form": ["In PBEsol the lowest cluster fell apart."], "structures_in_r²SCAN+rVV10": {"surface_cell_ang": [[10.87, 0.0], [0.0, 10.87]], "lowest": {"shape": "a line", "raised_atoms": 0, "distances_between_neighbours_ang": [3.25], "each_atom's_nearest_in_the_slab_ang": ["Si 2.25, Si 2.48, Si 2.48, Si 2.49, Si 2.51", "Si 2.25, Si 2.48, Si 2.48, Si 2.49, Si 2.51"], "heights_over_the_clean_slab's_highest_atom_but_H_ang": [-3.0, -3.0], "largest_move_of_a_slab_atom_but_H_ang": 0.58, "bader_charge_e": -1.67, "atoms'_Hirshfeld_moments_muB": [0.0, 0.0], "moment_of_the_cell_muB": 0.0, "highest_filled_and_lowest_empty_level_on_the_mesh_from_the_vacuum_eV": [-6.38, -5.77], "binding_within_the_cluster_lifted_off_and_frozen_eV": 1.06, "binding_of_that_frozen_cluster_to_the_slab_eV": 9.22, "distance_to_its_periodic_image_ang": 8.9, "atoms_from_its_middle_ang": ["Rh 1.15 1.15 0.00", "Rh -1.15 -1.15 0.00"], "nearest_slab_atoms_ang": ["Si 0.00 0.00 -1.55", "Si -1.29 1.29 0.42", "Si 1.29 -1.29 0.42", "Si 2.79 2.79 -0.90", "Si -2.79 -2.79 -0.90", "Si 1.49 1.49 -2.46", "Si -1.49 -1.49 -2.46", "Si 3.15 -0.44 1.59", "Si -3.15 0.43 1.59", "Si 0.43 -3.15 1.59", "Si -0.44 3.15 1.59", "Si 4.16 1.32 0.36", "Si -4.17 -1.32 0.36", "Si 1.32 4.16 0.36", "Si -1.32 -4.17 0.36"]}}, "states_in_HSE06+D3(BJ)": {"lowest": {"moment_of_the_cell_muB": 0.0, "highest_filled_and_lowest_empty_level_on_the_mesh_from_the_vacuum_eV": [-6.73, -5.71]}, "clean slab": {"band_edges_from_the_vacuum_on_a_2x2_mesh_through_Gamma_eV": [-7.05, -5.41]}}, "lone_adatom": {"binding_against_the_free_atom_eV": {"r²SCAN+rVV10": 4.98, "PBEsol": 6.14, "rev-vdW-DF2": 5.23, "HSE06+D3(BJ)": 4.46}, "in_r²SCAN+rVV10": {"each_atom's_nearest_in_the_slab_ang": ["Si 2.30, Si 2.36, Si 2.36, Si 2.45, Si 2.45, Si 2.59"], "heights_over_the_clean_slab's_highest_atom_but_H_ang": [-2.87], "largest_move_of_a_slab_atom_but_H_ang": 0.25, "bader_charge_e": -0.87, "atoms'_Hirshfeld_moments_muB": [0.0], "moment_of_the_cell_muB": 0.0, "work_function_eV": 6.3}}, "free_atom's_unpaired_electrons": {"r²SCAN+rVV10": 3.0, "PBEsol": 3.0, "rev-vdW-DF2": 3.0, "HSE06+D3(BJ)": 3.0}, "bulk_metal_cohesive_energy_eV": {"r²SCAN+rVV10": 5.79, "PBEsol": 6.67, "rev-vdW-DF2": 6.11}, "clean_slab_in_r²SCAN+rVV10": {"band_edges_from_the_vacuum_on_a_2x2_mesh_through_Gamma_eV": [-6.68, -5.48]}, "notes_on_the_results": {"doubts": ["The lone adatom lies 2.9 Å below the slab's highest atom but H, and so in the surface or a hollow of it.", "An atom of the lowest cluster lies 3.0 Å below the slab's highest atom but H, and so in the surface or a hollow of it.", "The cluster that the energies use lies wholly beneath the slab's top layer, so they say nothing of how the metal binds to this surface or wets it.", "On the learned potentials, bonds of the slab parted under 100% of the clusters of four that were let down on it. Such structures are many, so a lower one may well have been missed, for the lone adatom too."]}, "run_times": ["relaxations with a learned potential, and not DFT, 3 runs (81 to 82 atoms): 8 to 18 s each on one shared H100.", "search for a cluster's structures on the learned potential PET-MAD-S v1.6.0, 2 runs (81 to 82 atoms): 400 to 588 s each on 8 vCPUs (AMD EPYC, Intel Xeon).", "search for a cluster's structures on the learned potential PET-OMat-S v1.0.0, 2 runs (81 to 82 atoms): 312 to 464 s each on 8 vCPUs (AMD EPYC, Intel Xeon).", "r²SCAN+rVV10 points of a first look at a cluster, in the DFT code, 12 runs (81 to 82 atoms): 113 to 196 s each on 8 vCPUs (AMD EPYC 9755, Intel Xeon).", "r²SCAN+rVV10 points of a first look at a cluster (first steps chosen on PET-MAD-S v1.6.0, corrected to them), in the DFT code, 2 runs (81 to 82 atoms): 186 to 341 s each on 8 vCPUs (AMD EPYC 9755).", "r²SCAN+rVV10 points of a first look at a cluster (first steps chosen on PET-OMat-S v1.0.0, corrected to them), in the DFT code, 2 runs (81 to 82 atoms): 148 to 200 s each on 8 vCPUs (AMD EPYC 9755).", "r²SCAN+rVV10 points that relax a cluster, in the DFT code, 2 runs (81 to 82 atoms): 34 to 113 s each on 8 vCPUs (AMD EPYC 9755).", "r²SCAN+rVV10 points that relax a cluster, with the search for lower states, in the DFT code, 2 runs (81 to 82 atoms): 301 to 481 s each on 16 vCPUs (Intel Xeon).", "PBEsol points that relax a cluster, with the search for lower states, in the DFT code (82 atoms): 79 s on 16 vCPUs (AMD EPYC).", "rev-vdW-DF2 points that relax a cluster, with the search for lower states, in the DFT code (82 atoms): 97 s on 16 vCPUs (AMD EPYC).", "HSE06+D3(BJ) single point of a cluster on its slab, with the search for lower states, in the DFT code, 2 runs (81 to 82 atoms): 929 to 1,044 s each on 32 vCPUs (AMD EPYC 9755).", "r²SCAN+rVV10 single points of a cluster lifted off its slab, with the search for lower states, in the DFT code (2 atoms): 866 s on 8 vCPUs (AMD EPYC 9755).", "r²SCAN+rVV10 relaxation of a clean slab (80 atoms): 131 s on 16 vCPUs (Intel Xeon).", "test of whether clusters break a slab's bonds, on the learned potential PET-MAD-S v1.6.0 (84 atoms): 245 s on 4 vCPUs (Intel Xeon).", "test of whether clusters break a slab's bonds, on the learned potential PET-OMat-S v1.0.0 (84 atoms): 205 s on 4 vCPUs (Intel Xeon).", "drawing of a cluster's random starts, 5 runs (81 to 83 atoms): 2 to 4 s each on 4 vCPUs (AMD EPYC, Intel Xeon).", "r²SCAN+rVV10 points that relax a cluster (first steps chosen on PET-OMat-S v1.0.0, corrected to them), in the DFT code (81 atoms): 172 s on 8 vCPUs (AMD EPYC 9755).", "r²SCAN+rVV10 points that relax a cluster (first steps chosen on PET-MAD-S v1.6.0, corrected to them), in the DFT code (81 atoms): 129 s on 8 vCPUs (AMD EPYC 9755).", "r²SCAN+rVV10 points that relax a cluster, with the search for lower states (first steps chosen on PET-OMat-S v1.0.0, corrected to them), in the DFT code (81 atoms): 2,271 s on 16 vCPUs (Intel Xeon).", "PBEsol relaxation of a clean slab, 2 runs (80 atoms): 22 to 46 s each on 16 vCPUs (AMD EPYC, Intel Xeon 6975P-C).", "PBEsol points that relax a cluster, with the search for lower states (first steps chosen on PET-OMat-S v1.0.0, corrected to them), in the DFT code (81 atoms): 73 s on 16 vCPUs (AMD EPYC).", "rev-vdW-DF2 relaxation of a clean slab, 2 runs (80 atoms): 29 to 92 s each on 16 vCPUs (Intel Xeon).", "rev-vdW-DF2 points that relax a cluster, with the search for lower states (first steps chosen on PET-OMat-S v1.0.0, corrected to them), in the DFT code (81 atoms): 184 s on 16 vCPUs (AMD EPYC 9755).", "r²SCAN+rVV10 single point of a clean slab, with the search for lower states, in the DFT code (80 atoms): 118 s on 16 vCPUs (Intel Xeon).", "r²SCAN+rVV10 states of a free atom in the DFT code (1 atoms): 56 s on 8 vCPUs (AMD EPYC).", "r²SCAN+rVV10 relaxation of a bulk metal in the DFT code (1 atoms): 12 s on 8 vCPUs (AMD EPYC).", "r²SCAN+rVV10 single point of a clean slab, for its band edges, in the DFT code (80 atoms): 17 s on 32 vCPUs (Intel Xeon).", "PBEsol single point of a clean slab, with the search for lower states, in the DFT code (80 atoms): 43 s on 16 vCPUs (Intel Xeon).", "PBEsol states of a free atom in the DFT code (1 atoms): 18 s on 8 vCPUs (AMD EPYC).", "PBEsol relaxation of a bulk metal in the DFT code (1 atoms): 8 s on 8 vCPUs (AMD EPYC).", "rev-vdW-DF2 single point of a clean slab, with the search for lower states, in the DFT code (80 atoms): 142 s on 16 vCPUs (Intel Xeon).", "rev-vdW-DF2 states of a free atom in the DFT code (1 atoms): 38 s on 8 vCPUs (AMD EPYC).", "rev-vdW-DF2 relaxation of a bulk metal in the DFT code (1 atoms): 8 s on 8 vCPUs (AMD EPYC).", "HSE06+D3(BJ) single point of a clean slab, with the search for lower states, in the DFT code (80 atoms): 447 s on 32 vCPUs (Intel Xeon).", "HSE06+D3(BJ) states of a free atom in the DFT code (1 atoms): 57 s on 8 vCPUs (AMD EPYC).", "HSE06+D3(BJ) single point of a clean slab, for its band edges, in the DFT code (80 atoms): 26 s on 32 vCPUs (AMD EPYC 9755)."]}